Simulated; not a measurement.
{"material": "amorphous Si₈₀Sc₂₀ oxynitride with 30% N", "family": "silicate, aluminate and oxynitride glasses", "design": {"Al": 0, "Mg": 0, "Sr": 0, "La": 0, "Y": 0, "Sc": 20, "Ta": 0, "Ti": 0, "nitrogen": 30}, "nominal_atomic_percent": {"Si": 30.16, "Sc": 7.54, "O": 43.61, "N": 18.69}, "method": "One small cell of this glass, which a learned potential quenched from the melt. r²SCAN in the DFT code relaxed the atoms without spin, in a cell whose volume the potential had set, and HSE06 was run on the result. A gap lies between a cell's highest filled and lowest empty levels at Γ, so tail and defect states count. The formation energy is from the elements' crystals and O₂ and N₂ molecules, with no correction. The quench is many orders of magnitude faster than any real melt's, and the glass has no hydrogen or pores, so a deposited film may be denser or lighter. This composition may crystallise, unmix or lose nitrogen when it is really melted.", "check_against_measurements": "None of these values has been checked against measurements.", "atoms_in_the_cell": {"N": 16, "O": 35, "Sc": 6, "Si": 25}, "shows_crystalline_order": false, "formation_energy_ev_per_atom": -2.422, "r2scan_gap_ev": 3.249, "hse06_gap_ev": 4.518, "relaxation": {"converged": true, "steps": 7, "energy_change_ev": -0.129, "largest_force_left_ev_per_angstrom": 0.07}, "structure_from_the_learned_potential": {"cubic_cell_side_angstrom": 10.168, "positions_angstrom": {"N": [[7.854, 0.778, 7.58], [10.148, 7.505, 4.92], [5.416, 6.365, 8.45], [5.339, 8.569, 4.142], [8.811, 1.062, 2.168], [4.103, 0.597, 2.808], [6.392, 6.522, 5.854], [9.87, 6.121, 2.484], [5.269, 0.057, 6.405], [9.869, 10.144, 9.899], [8.184, 6.485, 0.422], [9.968, 9.141, 7.151], [8.672, 5.217, 4.94], [3.016, 9.727, 7.981], [4.945, 3.116, 3.92], [6.668, 0.776, 4.023]], "O": [[8.865, 6.564, 7.253], [3.116, 7.141, 9.748], [2.957, 9.64, 5.114], [0.488, 7.196, 10.098], [2.664, 8.388, 3.009], [0.449, 3.811, 3.521], [5.473, 6.659, 0.905], [3.021, 0.051, 0.307], [1.259, 0.364, 2.202], [1.363, 4.597, 1.034], [4.013, 7.693, 6.438], [4.305, 4.96, 6.649], [2.317, 2.998, 6.952], [6.443, 2.189, 1.796], [3.892, 4.569, 1.94], [7.555, 9.033, 5.716], [9.325, 0.397, 4.886], [0.148, 1.845, 8.185], [7.586, 7.194, 3.558], [2.659, 2.383, 1.265], [8.353, 2.735, 4.176], [9.016, 3.69, 1.367], [4.944, 5.975, 3.793], [1.251, 7.07, 7.543], [8.106, 2.074, 9.837], [5.574, 2.626, 7.172], [5.239, 0.995, 8.993], [7.434, 4.549, 7.44], [0.369, 4.403, 8.407], [6.763, 4.457, 9.974], [6.577, 4.817, 2.311], [3.357, 4.261, 9.547], [10.086, 3.229, 6.063], [5.096, 8.802, 9.674], [9.752, 8.637, 1.999]], "Sc": [[1.023, 8.974, 3.917], [1.159, 8.924, 8.784], [4.039, 3.159, 5.917], [1.775, 5.845, 9.134], [8.583, 5.096, 9.007], [5.358, 4.269, 8.532]], "Si": [[7.774, 5.675, 6.33], [8.723, 9.955, 6.4], [6.227, 9.697, 5.073], [0.083, 4.513, 2.094], [6.079, 1.104, 7.565], [6.773, 5.681, 0.929], [9.041, 1.1, 8.89], [2.798, 0.848, 1.693], [8.011, 2.333, 1.273], [9.934, 0.022, 1.396], [9.077, 6.568, 3.956], [2.888, 3.919, 0.896], [3.842, 9.243, 3.666], [4.098, 10.001, 9.261], [9.556, 7.167, 1.14], [4.735, 7.219, 9.719], [8.314, 1.169, 3.812], [4.983, 6.456, 6.84], [5.507, 1.707, 3.118], [0.785, 3.125, 7.415], [10.124, 7.524, 6.642], [6.093, 7.026, 4.246], [5.107, 4.555, 3.022], [9.468, 3.749, 4.706], [3.77, 9.314, 6.556]]}}, "structure_relaxed_by_dft": {"cubic_cell_side_angstrom": 10.168, "positions_angstrom": {"N": [[7.86, 0.753, 7.599], [10.159, 7.508, 4.885], [5.295, 6.34, 8.444], [5.358, 8.574, 4.158], [8.84, 1.032, 2.192], [4.131, 0.588, 2.816], [6.388, 6.562, 5.874], [9.842, 6.101, 2.469], [5.282, 0.028, 6.416], [9.9, 10.137, 9.897], [8.101, 6.563, 0.452], [10.001, 9.138, 7.136], [8.659, 5.223, 4.943], [3.015, 9.724, 7.973], [4.943, 3.124, 3.923], [6.681, 0.788, 4.053]], "O": [[8.877, 6.596, 7.214], [3.037, 7.223, 9.738], [2.967, 9.629, 5.088], [0.389, 7.081, 10.034], [2.727, 8.357, 2.972], [0.439, 3.82, 3.555], [5.374, 6.618, 0.89], [3.058, 0.038, 0.31], [1.292, 0.357, 2.19], [1.344, 4.54, 1.062], [3.98, 7.684, 6.419], [4.331, 4.947, 6.581], [2.297, 2.995, 6.955], [6.47, 2.19, 1.821], [3.855, 4.606, 1.973], [7.579, 9.028, 5.722], [9.331, 0.42, 4.919], [0.129, 1.868, 8.211], [7.585, 7.188, 3.554], [2.738, 2.377, 1.272], [8.334, 2.741, 4.171], [9.005, 3.657, 1.416], [4.944, 5.986, 3.81], [1.276, 7.067, 7.507], [8.104, 2.023, 9.878], [5.587, 2.606, 7.149], [5.246, 0.978, 8.988], [7.424, 4.604, 7.464], [0.363, 4.434, 8.399], [6.78, 4.516, 9.948], [6.546, 4.835, 2.301], [3.336, 4.306, 9.577], [10.054, 3.218, 6.08], [5.102, 8.778, 9.645], [9.81, 8.619, 1.98]], "Sc": [[1.092, 8.927, 3.882], [1.196, 8.892, 8.769], [4.033, 3.156, 5.927], [1.794, 5.837, 9.105], [8.609, 5.268, 8.995], [5.408, 4.285, 8.511]], "Si": [[7.765, 5.695, 6.325], [8.733, 9.954, 6.411], [6.249, 9.693, 5.09], [0.075, 4.489, 2.118], [6.08, 1.089, 7.571], [6.722, 5.709, 0.927], [9.044, 1.093, 8.908], [2.83, 0.838, 1.687], [8.033, 2.302, 1.302], [9.959, 0.013, 1.387], [9.077, 6.557, 3.947], [2.886, 3.931, 0.915], [3.88, 9.234, 3.657], [4.109, 9.985, 9.243], [9.52, 7.152, 1.131], [4.664, 7.221, 9.722], [8.334, 1.168, 3.836], [4.955, 6.458, 6.824], [5.527, 1.722, 3.135], [0.766, 3.14, 7.434], [10.154, 7.531, 6.608], [6.1, 7.03, 4.255], [5.091, 4.57, 3.027], [9.45, 3.751, 4.727], [3.768, 9.304, 6.549]]}}, "run_times": ["a learned potential's quench at 7 K/ps in LAMMPS, 4 melts to a run, 4 runs (398 to 403 atoms): 3,990 to 4,404 s each on 4 vCPUs (AMD EPYC).", "a learned potential's quench of 6 small cells in LAMMPS (77 atoms): 195 s on 4 vCPUs (AMD EPYC).", "r²SCAN relaxation, 6 runs (77 to 82 atoms): 31 to 60 s each on 16 vCPUs (Intel Xeon).", "r²SCAN single point, 6 runs (77 to 82 atoms): 9 to 15 s each on 16 vCPUs (Intel Xeon).", "HSE06 single point, 6 runs (77 to 82 atoms): 20 to 35 s each on 16 vCPUs (Intel Xeon)."]}